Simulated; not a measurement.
{"property": "energy of a planar fault in a random alloy", "host": "Ru", "host_structure": "hcp", "alloy": "Ru(1−x)W(x) at x = 0.333", "fault": "midpoint of the slip by 1/3[1 -1 0 0] on (0 0 0 1)", "series": ["The midpoint of the slip by 1/3[1 -1 0 0] on (0 0 0 1) in hcp Ru(1−x)W(x)"], "definition": "The energy is the excess over the same cell before it slips, for each unit of area. The midpoint lies at or near the top of the slip's barrier. It's the mean over six planes, each slipped in turn, with no atoms changing places, and so with no segregation. The alloy is taken as random, in the host's structure, and needn't be stable so.", "method": "r²SCAN, with plane waves and PAW, in a leaning periodic cell of 72 atoms with no vacuum, and one fault in its 13 Å. The cell is a special quasirandom one of our own making, with as many guests in each plane, annealed so that their pairs, and the changes in those on slipping, are near a random alloy's. Its volume and c/a and atoms were relaxed. After each slip the atoms and the cell's height relaxed again, with each atomic plane's centre held sideways. The plane waves faded out smoothly about a cutoff of 450 eV, with Gaussian smearing of 0.2 eV, and energies are taken to zero width. It was relaxed on 3×3×2 k-points, and its energy is on 6×6×4. The DFT code's search for lower electronic states ran on each final structure, on the coarser mesh, and included magnetic ones. PBEsol and RPBE repeated every slip as single points on r²SCAN's structures, at 360 and 360 eV. The structures were scaled by 0.996 for PBEsol and 1.011 for RPBE, which brings the pure host to that functional's own volume. There is no spin–orbit coupling, and no vibration or temperature. r²SCAN took 3 such cells, from different seeds, and the energy is their mean. The other methods took the first alone, and add r²SCAN's change from that to the mean. The details below are the first's.", "known_errors": "The energy of slip hasn't been checked against measurements. Denser k-meshes moved three metallic alloys' energies by about 2 mJ/m² or less, which is up to a third of a small one. Six pure metals in this short cell were within 3 mJ/m² of their own records, which is 16% for Ag. Dilute cells from different seeds can be alike, and then understate the error. ", "fault_energy_mJ_per_m2": {"r2SCAN": 581, "PBEsol": 628, "RPBE": 544}, "agreement": "The methods agree on the sign. They span 84, or 14% of their mean size.", "by_cell_r2SCAN_mJ_per_m2": [585, 579, 578], "by_slip_mJ_per_m2": {"r2SCAN": [521, 635, 623, 554, 594, 582], "PBEsol": [573, 673, 661, 609, 650, 627], "RPBE": [493, 590, 578, 526, 559, 546]}, "standard_deviation_of_single_slips_r2SCAN_mJ_per_m2": 42.7, "at_the_fault_r2SCAN": {"on_the_coarser_mesh_mJ_per_m2": 579, "expansion_along_the_normal_ang": 0.07, "bonds_across_a_plane": {"Ru–Ru": {"count": 10.7, "mean_ang": 2.721}, "Ru–W": {"count": 12.0, "mean_ang": 2.708}, "W–W": {"count": 3.2, "mean_ang": 2.767}}}, "before_the_slip_r2SCAN": {"a_ang": 2.744, "c_ang": 4.394, "a_over_the_host's": 1.0148, "bonds_in_the_cell": {"Ru–Ru": {"count": 191.0, "mean_ang": 2.718}, "Ru–W": {"count": 194.0, "mean_ang": 2.721}, "W–W": {"count": 47.0, "mean_ang": 2.792}}, "mean_bader_charges_e": {"Ru": -0.3, "W": 0.6}, "cell_ang": [[8.233, -4.753, 0.0], [0.0, 9.507, 0.0], [0.0, 0.0, 13.183]], "atoms_ang": ["Ru 1.365 0.803 1.101", "Ru 2.773 3.171 1.092", "W 4.089 0.801 1.066", "Ru 5.487 3.184 1.096", "W 6.862 0.826 1.131", "Ru -0.001 7.954 1.073", "W 1.333 5.419 1.130", "W 2.696 -1.600 1.177", "Ru 4.067 5.537 1.090", "Ru 5.488 -1.604 1.085", "Ru 6.875 -3.965 1.090", "Ru 0.014 3.133 1.114", "Ru 2.733 1.587 3.280", "Ru 4.105 3.950 3.266", "Ru 5.476 1.586 3.350", "W 6.807 3.942 3.208", "W 0.054 6.375 3.370", "Ru 1.367 -0.759 3.287", "Ru 2.765 6.334 3.295", "Ru 4.134 -0.760 3.315", "W 5.426 -3.177 3.187", "W 6.892 -0.829 3.303", "Ru 0.021 1.557 3.308", "Ru 1.389 3.955 3.336", "Ru 1.396 0.798 5.487", "Ru 2.757 3.156 5.484", "Ru 4.096 0.813 5.449", "Ru 5.510 3.181 5.496", "Ru 6.831 0.781 5.494", "W -0.027 7.945 5.528", "Ru 1.390 5.523 5.472", "W 2.782 -1.604 5.393", "W 4.120 5.458 5.581", "Ru 5.488 -1.613 5.551", "W 6.918 -3.873 5.541", "Ru 0.018 3.198 5.476", "Ru 2.748 1.586 7.652", "Ru 4.086 3.958 7.698", "W 5.449 1.604 7.594", "Ru 6.851 3.952 7.724", "W 0.041 6.354 7.691", "W 1.422 -0.699 7.794", "Ru 2.746 6.338 7.739", "Ru 4.125 -0.813 7.645", "Ru 5.484 -3.171 7.711", "Ru 6.859 -0.782 7.649", "Ru -0.016 1.565 7.708", "W 1.375 3.892 7.619", "Ru 1.360 0.829 9.922", "W 2.746 3.197 9.959", "W 4.092 0.782 9.950", "Ru 5.493 3.180 9.918", "W 6.877 0.807 9.887", "Ru -0.020 7.955 9.895", "Ru 1.390 5.491 9.859", "Ru 2.717 -1.598 9.882", "Ru 4.115 5.545 9.850", "W 5.473 -1.605 9.806", "Ru 6.865 -3.955 9.872", "Ru -0.012 3.149 9.885", "Ru 2.724 1.591 12.124", "Ru 4.113 3.942 12.074", "Ru 5.506 1.592 12.052", "Ru 6.817 3.957 12.103", "W 0.048 6.442 12.054", "Ru 1.384 -0.750 12.044", "W 2.760 6.344 11.977", "Ru 4.100 -0.786 12.081", "W 5.499 -3.208 12.147", "W 6.888 -0.799 12.163", "Ru 0.006 1.573 12.062", "Ru 1.384 3.961 12.104"]}, "run_times": ["r²SCAN relaxation of the perfect crystal, in the DFT code (2 atoms): 19 s on 8 vCPUs (AMD EPYC).", "r²SCAN relaxation and single point of the perfect alloy, in the DFT code, 3 runs (72 atoms): 865 to 907 s each on 16 vCPUs (AMD EPYC).", "r²SCAN relaxation and single point of the alloy, slipped on one plane, in the DFT code, 18 runs (72 atoms): 671 to 936 s each on 16 vCPUs (AMD EPYC).", "PBEsol search for the perfect crystal's volume, in the DFT code (2 atoms): 7 s on 8 vCPUs (AMD EPYC).", "PBEsol single points on r²SCAN's structures, in the DFT code, 7 runs (72 atoms): 209 to 304 s each on 16 vCPUs (AMD EPYC).", "RPBE search for the perfect crystal's volume, in the DFT code (2 atoms): 9 s on 8 vCPUs (AMD EPYC).", "RPBE single points on r²SCAN's structures, in the DFT code, 7 runs (72 atoms): 202 to 266 s each on 16 vCPUs (AMD EPYC)."]}